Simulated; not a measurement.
{"property": "segregation of a dopant, solute or vacancy to a planar fault", "host": "BN", "host_structure": "zinc-blende", "fault": "coherent twin boundary on (1 1 1)", "guest": "Y on a site of B, neutral", "series": ["Guests on sites of B at the coherent twin boundary on (1 1 1) in zinc-blende BN"], "definition": "A segregation energy is that of the cell with the guest at a site, less that with it at the reference, 7.6 Å from the fault's middle. A negative one means that the fault binds the guest. The twin is a rotated one, which keeps the crystal's polarity. The record is for this charge alone, which needn't be the stable one.", "method": "r²SCAN in our DFT code, with plane waves and PAW, in a fixed periodic cell of 384 sites, in which the faults lie 17 Å apart and the guest 8.8 Å from its images. The learned potential PET-MAD, which knows no charge, relaxed 24 starts, with the guest or its neighbours pushed off each site. r²SCAN relaxed every atom, from each ideal site, shaken and without symmetry. The plane waves faded out smoothly about a cutoff of 510 eV, with Gaussian smearing of 0.01 eV, and energies are taken to zero width. The k-mesh was 3×3×1, shifted off Γ. Our DFT code's search for lower electronic states ran on each final structure, and included magnetic ones. HSE06 and PBEsol repeated the main sites as single points on r²SCAN's structures, at 480 and 480 eV. The structures were scaled by 0.999 for PBEsol, which brings the pure host to that functional's own volume. As one of a random few per cent, r²SCAN's single points were repeated in VASP 6.6.1, at 520 eV and from our DFT code's moments. There is no spin–orbit coupling, and no vibration or temperature. Neighbours are listed out to 1.91 Å, or to 1.22 times the nearest one's distance if that is more.", "known_errors": "No segregation energy has been checked against a measurement. Wider or longer cells moved ten guests' energies by 0.003 eV (3%) on average, and at most by 0.019. A search with about three times the starts, and harder shakes, changed one of 32 cases drawn at random by over 0.01 eV: an interstitial H, by 0.08. None of those guests had a lone pair.", "segregation_energy_on_the_site_nearest_the_fault's_middle_eV": {"r2SCAN": -0.172, "HSE06": -0.165, "PBEsol": -0.136, "r2SCAN in VASP": -0.171}, "agreement": "The methods agree on the sign. They span 0.036, or 22% of their mean size.", "lowest_site_near_the_fault": {"height_ang": 1.31, "segregation_energy_eV": {"r2SCAN": -0.783, "HSE06": -0.783, "PBEsol": -0.74, "r2SCAN in VASP": -0.779}}, "sites": [{"height_ang": -0.79, "segregation_energy_eV": {"r2SCAN": -0.172, "HSE06": -0.165, "PBEsol": -0.136, "r2SCAN in VASP": -0.171}, "r2SCAN": {"without_the_guest": {"stacking": "hexagonal", "neighbours_ang": "3 N at 1.564, 1 N at 1.576", "bader_charge_e": 2.26}, "neighbours_ang": "1 N at 1.965, 3 N at 1.986", "move_off_the_site_ang": 0.07, "bader_charge_e": 1.9, "gap_on_a_mesh_that_misses_the_band_edges_eV": 5.06}}, {"height_ang": 1.31, "segregation_energy_eV": {"r2SCAN": -0.783, "HSE06": -0.783, "PBEsol": -0.74, "r2SCAN in VASP": -0.779}, "r2SCAN": {"without_the_guest": {"stacking": "cubic", "neighbours_ang": "4 N at 1.564", "bader_charge_e": 2.27}, "neighbours_ang": "4 N at 1.994", "move_off_the_site_ang": 0.02, "bader_charge_e": 1.92, "gap_on_a_mesh_that_misses_the_band_edges_eV": 5.23}}, {"height_ang": -2.88, "segregation_energy_eV": {"r2SCAN": 0.07}, "r2SCAN": {"without_the_guest": {"stacking": "cubic", "neighbours_ang": "4 N at 1.563", "bader_charge_e": 2.26}, "neighbours_ang": "1 N at 1.969, 3 N at 1.978", "move_off_the_site_ang": 0.03, "bader_charge_e": 1.89, "gap_on_a_mesh_that_misses_the_band_edges_eV": 5.16}}, {"height_ang": 3.39, "segregation_energy_eV": {"r2SCAN": -0.006}, "r2SCAN": {"without_the_guest": {"stacking": "cubic", "neighbours_ang": "4 N at 1.563", "bader_charge_e": 2.26}, "neighbours_ang": "1 N at 1.971, 3 N at 1.980", "move_off_the_site_ang": 0.04, "bader_charge_e": 1.89, "gap_on_a_mesh_that_misses_the_band_edges_eV": 5.18}}, {"height_ang": -7.04, "segregation_energy_eV": {"r2SCAN": 0.001}, "r2SCAN": {"without_the_guest": {"stacking": "cubic", "neighbours_ang": "4 N at 1.563", "bader_charge_e": 2.26}, "neighbours_ang": "1 N at 1.970, 3 N at 1.980", "move_off_the_site_ang": 0.05, "bader_charge_e": 1.89, "gap_on_a_mesh_that_misses_the_band_edges_eV": 5.14}}, {"height_ang": 7.56, "role": "the reference", "stands_at_eV": 0.0, "r2SCAN": {"without_the_guest": {"stacking": "cubic", "neighbours_ang": "4 N at 1.563", "bader_charge_e": 2.26}, "neighbours_ang": "1 N at 1.970, 3 N at 1.980", "move_off_the_site_ang": 0.05, "bader_charge_e": 1.89, "gap_on_a_mesh_that_misses_the_band_edges_eV": 5.15}}], "change_in_the_fault's_energy_for_each_percent_of_those_sites_mJ_per_m2": {"about": "It's an estimate for dilute guests spread at random, with no segregation. One part sums the energies on the 4 atomic planes of B nearest the fault, and is uncertain by about 0.6, from the reference alone. The other is from the fault's own stress, as each per cent changes the lattice by +0.517%, taken as alike along all axes.", "r2SCAN": -18.0, "its_parts": {"from_the_sites": -25.3, "from_the_lattice": 7.3}}, "relaxation_volume_at_the_reference_from_the_cell's_pressure_r2SCAN_ang3": 18.3, "clean_fault_r2SCAN": {"energy_mJ_per_m2": 93.8, "expansion_along_the_normal_ang": 0.019, "volume_for_each_site_ang3": 5.89}, "perfect_crystal_r2SCAN": {"space_group": "F-43m (216)", "unstrained_cell_to_which_the_indices_refer": {"a_ang": 3.61, "b_ang": 3.61, "c_ang": 3.61, "alpha": 90.0, "beta": 90.0, "gamma": 90.0}, "bulk_modulus_at_fixed_shape_and_sites_GPa": 391, "unstrained_gap_eV": 5.0}, "structures_r2SCAN": {"about": "The atoms are those nearest the guest, in Å from it, with z along the fault's normal.", "cell_ang": [[7.657, -4.421, 0.0], [0.0, 8.842, 0.0], [0.0, 0.0, 33.382]], "at_a_height_of_-0.79_ang": ["Y 0.000 0.000 0.000", "N 0.000 0.000 1.965", "N -1.592 0.919 -0.752", "N 0.000 -1.838 -0.752", "N 1.592 0.919 -0.752", "B 1.293 0.746 2.162", "B -1.293 0.746 2.162", "B 0.000 -1.493 2.162", "B 1.360 2.254 -0.112", "B 2.632 0.051 -0.112", "B -1.271 -2.305 -0.112", "B 1.271 -2.305 -0.112", "B -2.632 0.051 -0.112", "B -1.360 2.254 -0.112", "B -1.347 0.778 -2.227", "B 0.000 -1.556 -2.227", "B 1.347 0.778 -2.227"], "at_the_reference": ["Y 0.000 0.000 0.000", "N 0.000 0.000 1.970", "N 1.596 0.921 -0.726", "N 0.000 -1.843 -0.726", "N -1.596 0.921 -0.726", "B 0.000 1.487 2.165", "B -1.288 -0.744 2.165", "B 1.288 -0.744 2.165", "B 1.356 2.256 -0.087", "B 2.632 0.046 -0.087", "B -1.276 -2.303 -0.087", "B 1.276 -2.303 -0.087", "B -2.632 0.046 -0.087", "B -1.356 2.256 -0.087", "B 1.349 0.779 -2.201", "B 0.000 -1.558 -2.201", "B -1.349 0.779 -2.201"]}, "run_times": ["r²SCAN relaxation of the perfect crystal, in our DFT code (2 atoms): 6 s on 8 vCPUs (AMD EPYC).", "r²SCAN relaxation of a fault, with single points of it and of the perfect crystal, in our DFT code (32 atoms): 139 s on 16 vCPUs (Intel Xeon).", "a search of a guest's sites and forms on the learned potential PET-MAD (384 atoms): 575 s on 16 vCPUs (AMD EPYC).", "r²SCAN runs of the wide cell without a guest, in our DFT code, 2 runs (384 atoms): 47 to 224 s each on 16 vCPUs (AMD EPYC, Intel Xeon).", "r²SCAN relaxation and single point of a guest at one site, in our DFT code, 6 runs (384 atoms): 878 to 2,483 s each on 16 vCPUs (Intel Xeon).", "HSE06 single points on r²SCAN's structures, in our DFT code (384 atoms): 108 s on one H100.", "PBEsol search for the perfect crystal's volume, in our DFT code (2 atoms): 4 s on 8 vCPUs (AMD EPYC).", "PBEsol single points on r²SCAN's structures, in our DFT code, 3 runs (384 atoms): 270 to 385 s each on 16 vCPUs (AMD EPYC 9755, Intel Xeon)."]}